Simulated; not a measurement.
{"material": "I4/mmm Pt₂Si(100) on F-43m InAs(100)", "family": "metals on semiconductors and insulators", "design": {"substrate": "InAs", "film": "Pt2Si", "fit": 1}, "method": "One abrupt interface between two stoichiometric slabs in vacuum, at 0 K, with the film strained to the substrate. Indices are on the axes of each space group's standard setting. Each crystal was relaxed beforehand in r²SCAN+rVV10 in VASP. The learned potential PET-MAD ranked its faces and endings, and with D3 chose the arrangement, and but for magnetic metals and some other magnets set the film's thinning and inner displacements and each slab's far face, which DFT holds as they are. r²SCAN+rVV10 in our DFT code (PAW, 480 eV, dipole correction) relaxed up to 6 Å on each side of the interface, and the same atoms of each slab alone, for up to three pairs of endings. The values are those of the pair with the highest work of separation less the cost of its two cuts, which is the potential's less what the bare slabs gain in DFT. Band edges are those of the unstrained bulk crystals in HSE06, plus any spin–orbit shift from r²SCAN in VASP, lined up by the atoms' potentials in each slab's middle, and followed to the interface along any field there.", "check_against_measurements": {"summary": "The barriers were compared with published measurements on 249 pairs, whatever face was measured and with a pair's two barriers related by its measured gap, and were 0.45 eV off for electrons and 0.53 for holes (root mean square), with the largest misses on wide gaps. Their differences between two substrates under one metal beat predicting none, though for electrons only narrowly without the gaps of over 5 eV, but those between two metals on one substrate didn't: they were 0.44 eV off against 0.38, though 70% of those measured at 0.2 eV or more had the right sign. The works were compared with those of 62 pairs, mostly from liquid drops on ceramics or glass and then raised by 28% (the median by which the solid metals' calculated surface energies exceed their liquids' measured surface tensions), and were 0.76 J/m² too high on average, most of all on nitrides, SiC and diamond, and their differences were worse than predicting none (1.04 against 0.54 J/m²). The dipole is unchecked. Where two metals' barriers were calculated to differ by 0.65 eV or more, the measured difference was typically a third of that, so a ranking of metals is the calculation's, and may not hold in real contacts. The 25 electron barriers that were calculated at 0.6 eV or less, with 1.5 eV or more for holes, were 0.5 eV too low on average. About a fifth of the library was added after this comparison: most of its magnets, ordered alloys and semimetals, every crystal of over 24 atoms, and those with Pr, Nd or a noble gas. Eleven electron barriers with those metals, seven of them Cr's, were then 0.77 eV off, or 0.43 without Cr on BN, which was 2.2 eV too low. Three more were stopped unfinished.", "properties": {"electron barrier": {"bar": "missed, with an error in a change of substrate of 0.63 eV, against a bar of 0.40 and 1.31 for predicting no change", "least_change_taken_as_resolved": "0.65 eV"}, "hole barrier": {"bar": "missed, with an error in a change of substrate of 0.80 eV, against a bar of 0.40 and 1.71 for predicting no change", "least_change_taken_as_resolved": "0.8 eV"}}, "failed": {"a barrier's change between two metals on one substrate": "an error of 0.44 eV, against a bar of 0.40 and 0.38 for predicting no change", "work of separation": "an error in a change of 1.04 J/m², against a bar of 0.45 and 0.54 for predicting no change"}}, "known_limit": "Against measurements of liquid metals on crystals with a gap, this method's works of separation did worse than predicting no change. They are those of ideal, clean faces, and can be many times the measured ones, above all on diamond, SiC and nitrides. Our DFT code often warns that a k-mesh, which is shifted off Γ, lacks the crystal's symmetry. For 107 bulk crystals with that warning, the HSE06 gaps were within 0.1 eV of VASP's. Its effect on the slabs is untested.", "warnings": ["Nothing tests how far the two crystals would react in time, or whether this interface could be grown. Other faces, endings or oxygen contents can give very different values."], "caution": "Some of these results are doubtful; see the notes after them.", "substrate": {"formula": "InAs", "space_group": "F-43m", "lattice_lengths_A": [6.088, 6.088, 6.088], "face": "(100)", "cells_in_the_ending": 2, "outer_planes_before_relaxing": "As, In₂ at 1.5 Å", "on_the_relaxed_bare_face": "each element's outermost atom lies at a depth of 0.0 Å for As and 1.6 Å for In", "hse06_gap_eV": 0.29, "r2scan_rvv10_gap_without_spin_orbit_coupling_eV": 0.12, "spin_orbit_coupling_included": true, "bare_ionisation_energy_eV": 5.31, "bare_electron_affinity_eV": 5.02}, "film": {"formula": "Pt2Si", "space_group": "I4/mmm", "lattice_lengths_A": [3.938, 3.938, 5.954], "face": "(100)", "cells_in_the_ending": 1, "outer_planes_before_relaxing": "Pt₂Si, Pt₂Si at 2.0 Å", "on_the_relaxed_bare_face": "each element's outermost atom lies at a depth of 0.0 Å for Si and 0.1 Å for Pt", "note": "The lattice lengths are the unstrained crystal's, and the bare levels the strained film's.", "bare_work_function_eV": 5.39}, "fit": "3 cells of Pt₂Si(100) on 4 of InAs(100), with [001] along [001], in 74.1 Å² and 118 atoms; the film is strained by +3.1% and +2.2% in the plane and −3.4% along its normal", "values": {"electron_barrier_eV": -0.19, "hole_barrier_eV": 0.48, "work_of_separation_J_per_m2": 1.96, "shortest_distance_across_A": 2.36, "interface_dipole_eV": 0.57}, "standard_errors": {"work_of_separation_J_per_m2": 0.23, "electron_barrier_eV": 0.2, "hole_barrier_eV": 0.2, "interface_dipole_eV": 0.36, "shortest_distance_across_A": 0.11}, "definitions": {"electron_barrier_eV": "The substrate's conduction edge less the Fermi level.", "hole_barrier_eV": "The Fermi level less the substrate's valence edge.", "work_of_separation_J_per_m2": "The energy to part the interface into two relaxed slabs, with the film still strained.", "shortest_distance_across_A": "The shortest distance between an atom of the substrate and one of the film.", "interface_dipole_eV": "How far joining raises the film's levels against the substrate's, from where a common vacuum level puts them.", "standard_errors": "Rough allowances for tied endings, a field in a slab, charge in r²SCAN's bands or a semimetal's gap on the k-mesh. They aren't statistical, and leave out the method's own error."}, "search": ["the learned potential PET-MAD, with D3's dispersion, relaxed 32 placings of 2 pairs of endings, and has a work of separation of 1.92 J/m² for this one", "InAs(100) is made neutral by a partly filled outer plane, and ends, before relaxing and in 2 cells of its face, in As, In₂ at 1.5 Å", "Pt₂Si ends, before relaxing and in one cell of its face, in Pt₂Si, Pt₂Si at 2.0 Å"], "other_endings": ["in the same DFT with InAs ending in In, As₂ at 1.5 Å, which ranks 0.12 J/m² behind: electron barrier −0.27 eV, hole barrier 0.56 eV, dipole +1.17 eV and work of separation 1.49 J/m², with a bare ionisation energy of 4.78 eV for InAs and Pt–As nearest across (its joined cell's furthest atom, of In, moved 0.78 Å; less sure, for charge in r²SCAN's own bands, a negative barrier and a rearranged bare slab)", "another pair of endings ties with the first, in this ranking or in the potential's alone, so its values could have come first"], "bonding": "shortest distance across 2.36 Å (Si–As, the film's atom first); contacts within 1.17 times their covalent radii and 0.7 Å of both atoms' shortest: Si–As 2.7 per nm² at 2.36–2.49 Å, Pt–As 5.4 per nm² at 2.45–2.80 Å, Pt–In 8.1 per nm² at 2.70–2.99 Å, Si–In 1.3 per nm² at 2.91 Å", "structure": {"cell_A": [[4.305, 4.305, 0.0], [-8.609, 8.609, 0.0], [0.0, 0.0, 50.4]], "symbols": "As In In As As In In As As In In As As In In As As In In As As In In As As In In As As In In As As In In As As In In As As In In As As In In As As In In As As In In As As In In As As In In As Pt Pt Si Pt Pt Si Pt Pt Si Pt Pt Si Pt Pt Si Pt Pt Si Pt Pt Si Pt Pt Si Pt Pt Si Pt Pt Si Pt Pt Si Pt Pt Si Pt Pt Si Pt Pt Si Pt Pt Si Pt Pt Si Pt Pt Si Pt Pt Si", "substrate_atoms": 64, "positions_from_the_learned_potential_A": [[2.15, 4.31, 7.66], [-2.15, 6.96, 9.58], [2.15, 5.95, 9.59], [0.0, 2.16, 11.03], [-0.01, 6.46, 11.03], [-8.59, 8.62, 12.58], [-0.02, 4.31, 12.58], [2.15, 4.3, 14.09], [-2.15, 4.3, 14.09], [2.15, 2.15, 15.61], [-2.15, 2.15, 15.61], [-0.0, 2.15, 17.14], [0.0, 6.46, 17.14], [-4.3, 4.3, 18.66], [0.0, 4.3, 18.66], [2.15, 4.3, 20.18], [-2.15, 4.3, 20.18], [2.15, 2.15, 21.7], [2.15, 6.46, 21.7], [0.0, 2.15, 23.22], [0.0, 6.46, 23.22], [-4.3, 4.3, 24.75], [0.0, 4.3, 24.75], [2.15, 4.3, 26.27], [-2.15, 4.3, 26.27], [-2.18, 6.44, 27.83], [-2.18, 2.19, 27.74], [0.02, 2.1, 29.17], [0.01, 6.57, 29.32], [3.6, 4.28, 30.69], [0.52, 4.32, 30.55], [-1.65, 3.21, 31.82], [-2.16, 8.61, 7.66], [2.15, 2.66, 9.58], [-2.15, 10.25, 9.59], [-4.3, 6.46, 11.03], [-4.31, 10.77, 11.03], [-4.28, 4.31, 12.58], [-4.33, 8.61, 12.58], [-2.15, 8.61, 14.09], [-6.46, 8.61, 14.09], [-2.15, 6.46, 15.61], [-6.46, 6.46, 15.61], [-4.3, 6.46, 17.14], [-4.3, 10.76, 17.14], [-8.61, 8.61, 18.66], [-4.3, 8.61, 18.66], [-2.15, 8.61, 20.18], [-6.46, 8.61, 20.18], [-2.15, 6.46, 21.7], [-2.15, 10.76, 21.7], [-4.3, 6.46, 23.22], [-4.3, 10.76, 23.22], [-8.61, 8.61, 24.75], [-4.3, 8.61, 24.75], [-2.15, 8.61, 26.27], [-6.46, 8.61, 26.27], [-6.42, 10.73, 27.73], [-6.4, 6.47, 27.81], [-4.31, 6.41, 29.47], [-4.3, 10.77, 29.28], [-0.12, 8.58, 31.14], [-4.28, 8.68, 30.85], [-6.94, 9.03, 31.79], [-4.86, 11.43, 42.67], [-7.22, 9.07, 42.66], [3.29, 5.23, 42.74], [0.1, 2.05, 40.82], [2.17, 4.11, 40.82], [-6.04, 10.25, 40.95], [-4.95, 11.34, 38.96], [-7.13, 9.16, 38.96], [3.28, 5.23, 38.96], [0.08, 2.02, 37.05], [2.19, 4.14, 37.07], [-6.05, 10.25, 37.06], [-4.92, 11.44, 35.18], [-7.1, 9.21, 35.14], [3.26, 5.22, 35.11], [0.06, 2.01, 33.31], [2.07, 4.36, 32.93], [-6.05, 10.67, 33.26], [0.88, 5.69, 42.67], [-1.48, 3.33, 42.66], [0.42, 8.1, 42.74], [-2.77, 4.92, 40.82], [-0.7, 6.98, 40.82], [-0.3, 4.51, 40.95], [0.79, 5.6, 38.96], [-1.39, 3.42, 38.96], [0.42, 8.1, 38.96], [-2.78, 4.88, 37.07], [-0.68, 6.99, 37.07], [-0.29, 4.51, 37.06], [0.83, 5.64, 35.16], [-1.39, 3.42, 35.19], [0.4, 8.09, 35.14], [-2.82, 4.91, 33.27], [-0.79, 7.01, 33.28], [-0.33, 4.63, 33.33], [-1.99, 8.56, 42.67], [-4.35, 6.2, 42.66], [-2.45, 10.97, 42.74], [-5.64, 7.78, 40.82], [-3.57, 9.85, 40.82], [-3.17, 7.38, 40.95], [-2.08, 8.47, 38.96], [-4.26, 6.29, 38.96], [-2.45, 10.97, 38.96], [-5.69, 7.76, 37.04], [-3.57, 9.88, 37.08], [-3.19, 7.37, 37.07], [-2.07, 8.51, 35.25], [-4.28, 6.24, 35.21], [-2.48, 10.94, 35.11], [-5.66, 7.62, 33.31], [-3.77, 9.7, 33.35], [-3.15, 7.35, 33.39]], "relaxed_positions_A": [[2.15, 4.31, 7.66], [-2.15, 6.96, 9.58], [2.15, 5.95, 9.59], [0.0, 2.16, 11.03], [-0.01, 6.46, 11.03], [-8.59, 8.62, 12.58], [-0.02, 4.31, 12.58], [2.15, 4.3, 14.09], [-2.15, 4.3, 14.09], [2.15, 2.15, 15.61], [-2.15, 2.15, 15.61], [0.0, 2.15, 17.14], [0.0, 6.46, 17.14], [-4.3, 4.3, 18.66], [0.0, 4.3, 18.66], [2.15, 4.3, 20.18], [-2.15, 4.3, 20.18], [2.15, 2.15, 21.7], [2.15, 6.46, 21.7], [0.0, 2.15, 23.22], [0.0, 6.46, 23.22], [-4.3, 4.3, 24.75], [0.0, 4.3, 24.75], [2.15, 4.3, 26.27], [-2.15, 4.3, 26.27], [-2.17, 6.43, 27.85], [-2.16, 2.19, 27.76], [0.02, 2.07, 29.2], [0.03, 6.58, 29.33], [3.56, 4.27, 30.79], [0.51, 4.32, 30.59], [-1.66, 3.24, 31.8], [-2.16, 8.61, 7.66], [2.15, 2.66, 9.58], [-2.15, 10.25, 9.59], [-4.3, 6.46, 11.03], [-4.31, 10.77, 11.03], [-4.28, 4.31, 12.58], [-4.33, 8.61, 12.58], [-2.15, 8.61, 14.09], [-6.46, 8.61, 14.09], [-2.15, 6.46, 15.61], [-6.46, 6.46, 15.61], [-4.3, 6.46, 17.14], [-4.3, 10.76, 17.14], [-8.61, 8.61, 18.66], [-4.3, 8.61, 18.66], [-2.15, 8.61, 20.18], [-6.46, 8.61, 20.18], [-2.15, 6.46, 21.7], [-2.15, 10.76, 21.7], [-4.3, 6.46, 23.22], [-4.3, 10.76, 23.22], [-8.61, 8.61, 24.75], [-4.3, 8.61, 24.75], [-2.15, 8.61, 26.27], [-6.46, 8.61, 26.27], [-6.42, 10.72, 27.74], [-6.39, 6.48, 27.83], [-4.31, 6.41, 29.48], [-4.31, 10.8, 29.28], [-0.18, 8.57, 31.19], [-4.26, 8.7, 30.86], [-6.94, 9.04, 31.72], [-4.86, 11.46, 42.69], [-7.23, 9.1, 42.69], [3.28, 5.26, 42.77], [0.1, 2.07, 40.85], [2.16, 4.14, 40.85], [-6.05, 10.28, 40.98], [-4.96, 11.37, 38.99], [-7.14, 9.19, 38.99], [3.28, 5.26, 38.99], [0.07, 2.03, 37.07], [2.19, 4.16, 37.1], [-6.05, 10.27, 37.08], [-4.94, 11.45, 35.19], [-7.11, 9.23, 35.14], [3.25, 5.24, 35.15], [-0.0, 2.02, 33.3], [2.08, 4.26, 33.05], [-6.03, 10.55, 33.29], [0.88, 5.72, 42.69], [-1.49, 3.36, 42.69], [0.41, 8.13, 42.77], [-2.77, 4.94, 40.85], [-0.71, 7.01, 40.85], [-0.31, 4.54, 40.98], [0.78, 5.63, 38.99], [-1.4, 3.45, 38.99], [0.41, 8.13, 38.99], [-2.81, 4.9, 37.08], [-0.67, 7.02, 37.09], [-0.31, 4.54, 37.1], [0.82, 5.65, 35.21], [-1.39, 3.45, 35.2], [0.41, 8.11, 35.15], [-2.82, 4.94, 33.27], [-0.77, 7.01, 33.31], [-0.31, 4.65, 33.36], [-1.99, 8.59, 42.69], [-4.36, 6.23, 42.69], [-2.46, 11.0, 42.77], [-5.64, 7.81, 40.85], [-3.58, 9.87, 40.85], [-3.18, 7.41, 40.98], [-2.09, 8.5, 38.99], [-4.27, 6.32, 38.99], [-2.46, 11.0, 38.99], [-5.7, 7.77, 37.05], [-3.57, 9.92, 37.09], [-3.19, 7.39, 37.1], [-2.07, 8.54, 35.27], [-4.28, 6.29, 35.21], [-2.49, 10.97, 35.11], [-5.66, 7.69, 33.3], [-3.73, 9.74, 33.34], [-3.14, 7.4, 33.4]], "largest_force_eV_per_A": 0.023}, "notes_on_the_results": {"warnings": ["The slab of InAs carries a field, by which its levels are put 0.21 eV higher at the interface than in its middle. The values are less sure for that.", "InAs's bare levels, and so the dipole, are those of its partly filled plane, and may be far from a real surface's. So may the line-up, where the crystals hardly bond.", "r²SCAN all but closes InAs's gap, so its edges are less sure.", "A negative barrier's size isn't reliable, since the edges were corrected after the charge had settled, and the k-mesh misses the band's extremum. It means that there is little or no barrier, and that the other is about the gap.", "The joined cell has rearranged, moving an atom of As in InAs by 1.3 Å, and another search could end elsewhere.", "Alone, the slab of InAs has rearranged, moving an atom of As by 2.0 Å. Its bare levels are that slab's, and the work is measured against it."]}, "run_times": ["structure search with the learned potential PET-MAD and D3 (118 atoms): 273 s on 16 vCPUs (Intel Xeon).", "r²SCAN+rVV10 potentials and edges of a bulk crystal in our DFT code (2 atoms): 4 s on 16 vCPUs (AMD EPYC).", "HSE06 band edges of a bulk crystal in our DFT code (2 atoms): 6 s on 16 vCPUs (AMD EPYC).", "r²SCAN+rVV10 relaxation of a slab in our DFT code, 5 runs (54 to 118 atoms): 60 to 970 s each on 16 vCPUs (AMD EPYC, Intel Xeon).", "r²SCAN+rVV10 single point of a slab in our DFT code, 4 runs (54 to 118 atoms): 65 to 339 s each on 16 vCPUs (AMD EPYC).", "r²SCAN+rVV10 single point of a slab in our DFT code (118 atoms): 237 s on 60 vCPUs (Intel Xeon)."]}